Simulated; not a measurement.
{"title": "Diffusion of P through Ti₅Si₃, as an interstitial", "series": ["Light impurities in Ti₅Si₃, between the sites", "P in silicides, between the sites"], "method": "Plane-wave PAW DFT in VASP 6.6.1, in a neutral periodic cell of the ideal crystal, of fixed size, with no spin–orbit coupling. The supercells have no spin, though PBEsol tested the guest's main structures for a moment. The learned potentials PET-OMat-S 1.0 and PET-MAD-S 1.6 proposed structures and shaped the optimiser's steps, and give none of the values. r²SCAN relaxed them with quicker settings: a coarse 2×2×2 k-mesh, a smearing of 0.2 eV, a cutoff of 400 eV, and softer PAW datasets, some with fewer semicore shells. Those also gave the guest's force constants, by central differences with the host held still. Its final energies are single points at 500 eV, with the recommended or harder datasets, on a 5×5×4 mesh in the coarse mesh's density (Harris's energy), extrapolated from a smearing of 0.1 eV to none. For those each structure was given any symmetry that it had within 0.1 Å, and stretched to those datasets' lattice, which was relaxed at 800 eV. r²SCAN+rVV10, PBEsol and RPBE gave single points at those structures on the coarse mesh, stretched to each one's own lattice (for r²SCAN+rVV10 only to first order, by the pressure), and take r²SCAN's correction for the mesh and its force constants. Each relaxed its own gases and elements.", "search": "Between them the potentials found 19 forms and tried 118 paths. r²SCAN's runs on those that could matter numbered 48 for single points, 1 for relaxations and 9 for searches for saddles. Each new saddle that converged was followed down to its ends. Twenty random cases were searched again, harder and from another seed but with the same potentials. They gave no path that was over 0.02 eV (1%) lower. The guest may push out a host atom that stays near, but the crystal has no other defect. In a real film, grain boundaries are often much faster than the lattice.", "definitions": "A migration barrier is the highest saddle of the lowest path found on which the guest can travel without end in those directions, over its lowest form. Directions are on the conventional cell's three axes. The diffusivity is a lone interstitial's, from harmonic transition-state theory for each hop found, summed over the crystal's network of them. It counts only the guest's own vibrations, and leaves out the host's, tunnelling, recrossing, expansion, melting and changes of phase. The theory fails where a barrier is under a few kT, and an error of 0.1 eV is 0.75 decades at 400 °C. The activation energy and D₀ are those of the tangent to ln D against 1/kT. The permeability is the interstitials' steady flux times a film's thickness, with 1 bar of each named gas on one side and no guest on the other. It assumes a dilute solution, surfaces in equilibrium with the gases, and that no compound of the guest forms, so under a reactive gas it's only a coefficient, to be scaled down to the guest's real activity. A relaxation volume is the defect's swelling of the crystal at a fixed shape: the rise in the cell's pressure times its volume, over the bulk modulus for an even scaling of the perfect crystal. A free crystal's can differ much where the crystal is anisotropic or its atoms shift under pressure, and a small one even in sign. The strain energy is roughly what the even swelling would release, and hasn't been taken off.", "known_errors": "We found no sound measurement for this sort of guest and host, so these values are unchecked. In tests, a still finer mesh moved barriers by up to 0.04 eV (3%) in eight cases, harder datasets at 600 eV by up to 0.01 eV (1%) in six, and a self-consistent density by as much in five. The fine mesh's own correction can be 0.2 eV (about 10%), so the path that the coarse one chose may not be quite the lowest. The cell's size wasn't tested. Relaxation volumes come from the coarse mesh, and were up to 12% off for five interstitials, and probably about 20% for copper's vacancy, though one doubtful test gave 50%. A hop that seemed to lie well under the highest had only one single point, which can miss its top.", "doubts": ["Some of these results are doubtful; see the notes after them."], "host": {"name": "Ti₅Si₃", "structure": "Mn₅Si₃ type", "space_group": "P6_3/mcm (193)", "r²SCAN lattice constants, Å": [7.452, 7.452, 5.116], "r²SCAN bulk modulus, under a uniform stretch with no relaxation, GPa": 154, "supercell": "144 sites, about 13 Å or more from their images", "formation energy, eV per atom": {"r²SCAN": -0.81, "r²SCAN+rVV10": -0.82, "PBEsol": -0.83, "RPBE": -0.75}, "r²SCAN mean Bader charges, e": {"Ti": 1.12, "Si": -1.87}}, "traps": "In r²SCAN, the Si vacancy binds this guest by 2.88 eV. Such traps lower the effective diffusivity, but not the steady permeation by interstitials.", "values": {"migration barrier along [0 0 1], eV": {"static": {"r²SCAN": 3.22, "r²SCAN+rVV10": 3.26, "PBEsol": 3.2, "RPBE": 3.03}, "with zero-point energies": {"r²SCAN": 3.2, "r²SCAN+rVV10": 3.24, "PBEsol": 3.18, "RPBE": 3.01}}, "migration barrier in all three dimensions, eV": {"static": {"r²SCAN": 5.46, "r²SCAN+rVV10": 5.52, "PBEsol": 5.37, "RPBE": 5.05}, "with zero-point energies": {"r²SCAN": 5.43, "r²SCAN+rVV10": 5.5, "PBEsol": 5.35, "RPBE": 5.03}}, "agreement": "r²SCAN, r²SCAN+rVV10, PBEsol and RPBE put the lowest static barrier from 3.03 to 3.26 eV, a spread of 7% of r²SCAN's value.", "diffusivity in the fastest direction": {"direction, in r²SCAN at 400 °C": "along [0 0 1]", "log₁₀ D, with D in m²/s": {"100 °C": {"r²SCAN": -49.6, "r²SCAN+rVV10": -50.1, "PBEsol": -49.3, "RPBE": -47.1}, "400 °C": {"r²SCAN": -30.2, "r²SCAN+rVV10": -30.5, "PBEsol": -30.1, "RPBE": -28.8}, "800 °C": {"r²SCAN": -21.3, "r²SCAN+rVV10": -21.5, "PBEsol": -21.2, "RPBE": -20.4}}, "activation energy at 400 °C, eV": {"r²SCAN": 3.22, "r²SCAN+rVV10": 3.26, "PBEsol": 3.2, "RPBE": 3.03}, "log₁₀ D₀ at 400 °C, with D₀ in m²/s": {"r²SCAN": -6.2, "r²SCAN+rVV10": -6.2, "PBEsol": -6.2, "RPBE": -6.2}}, "diffusivity in the slowest direction": {"direction, in r²SCAN at 400 °C": "within the (0 0 1) plane", "log₁₀ D, with D in m²/s": {"100 °C": {"r²SCAN": -78.5, "r²SCAN+rVV10": -79.4, "PBEsol": -77.3, "RPBE": -73.0}, "400 °C": {"r²SCAN": -45.8, "r²SCAN+rVV10": -46.3, "PBEsol": -45.1, "RPBE": -42.7}, "800 °C": {"r²SCAN": -30.6, "r²SCAN+rVV10": -30.9, "PBEsol": -30.2, "RPBE": -28.7}}, "activation energy at 400 °C, eV": {"r²SCAN": 5.44, "r²SCAN+rVV10": 5.5, "PBEsol": 5.35, "RPBE": 5.03}, "log₁₀ D₀ at 400 °C, with D₀ in m²/s": {"r²SCAN": -5.1, "r²SCAN+rVV10": -5.0, "PBEsol": -5.0, "RPBE": -5.1}}, "log₁₀ of the permeability in the fastest direction, in atoms m⁻¹ s⁻¹": {"under P₂": {"100 °C": {"r²SCAN": 17.5, "r²SCAN+rVV10": 19.9, "PBEsol": 22.3, "RPBE": 13.3}, "400 °C": {"r²SCAN": 17.2, "r²SCAN+rVV10": 18.5, "PBEsol": 19.9, "RPBE": 14.9}, "800 °C": {"r²SCAN": 17.1, "r²SCAN+rVV10": 18.0, "PBEsol": 18.8, "RPBE": 15.7}}, "under PH₃ and H₂": {"100 °C": {"r²SCAN": 11.2, "r²SCAN+rVV10": 13.5, "PBEsol": 14.6, "RPBE": 9.2}, "400 °C": {"r²SCAN": 16.1, "r²SCAN+rVV10": 17.4, "PBEsol": 18.1, "RPBE": 15.0}, "800 °C": {"r²SCAN": 18.6, "r²SCAN+rVV10": 19.4, "PBEsol": 19.8, "RPBE": 17.9}}}}, "the lowest form, in r²SCAN": {"form": "The guest lies 2.26 Å from the nearest site, which is one of Ti.", "guest's nearest atoms' distances, Å": {"Ti": [2.37, 2.37, 2.37, 2.37, 2.37, 2.37]}, "guest's Bader charge, e": -1.65, "guest's Bader volume, Å³": 19.2, "quanta of the guest's vibrations, meV": [47, 47, 47], "relaxation volume, Å³": 10.7, "strain energy of the fixed cell, eV": 0.02, "atoms around the guest (x y z from it, Å)": "Ti 0.97 1.69 -1.35; Ti -1.95 0.00 -1.35; Ti 0.97 -1.69 -1.35; Ti -0.97 1.69 1.35; Ti 1.95 0.00 1.35; Ti -0.97 -1.69 1.35; Si -1.48 2.57 -1.31; Si 2.96 0.00 -1.31; Si -1.48 -2.57 -1.31; Si 1.48 2.57 1.31; Si -2.96 0.00 1.31; Si 1.48 -2.57 1.31"}, "the highest saddle for travel along [0 0 1], in r²SCAN": {"on a hop in which": "the guest moves 2.56 Å", "form": "The guest lies 1.86 Å from the nearest site, which is one of Ti.", "guest's nearest atoms' distances, Å": {"Ti": [2.27, 2.27, 2.27]}, "guest's Bader charge, e": -1.42, "guest's Bader volume, Å³": 21.1, "quanta of the guest's vibrations across the path, meV": [48, 48], "relaxation volume, Å³": 15.8, "strain energy of the fixed cell, eV": 0.05, "atoms around the guest (x y z from it, Å)": "Ti -1.14 1.97 0.00; Ti 2.27 0.00 0.00; Ti -1.14 -1.97 0.00; Si 1.49 2.59 0.00; Si -2.99 0.00 0.00; Si 1.49 -2.59 0.00; Ti 0.93 1.61 -2.52; Ti -1.86 0.00 -2.52; Ti 0.93 -1.61 -2.52; Ti 0.93 1.61 2.52; Ti -1.86 0.00 2.52; Ti 0.93 -1.61 2.52"}, "the highest saddle for travel in all three dimensions, in r²SCAN": {"on a hop in which": "an atom of Si moves 2.4 Å and the guest moves 1.23 Å", "form": "The guest lies 0.93 Å from the nearest site, which is one of Si. Site with no atom of its own within 0.7 Å: Si (0.9 Å from the guest). An atom of Si (2.1 Å from the guest) lies off the sites, or shares one.", "guest's nearest atoms' distances, Å": {"Si": [2.12, 2.35], "Ti": [2.34, 2.35, 2.35, 2.55, 2.75, 2.75]}, "guest's Bader charge, e": -1.88, "guest's Bader volume, Å³": 18.2, "quanta of the guest's vibrations across the path, meV": [47, 47], "relaxation volume, Å³": 18.5, "strain energy of the fixed cell, eV": 0.07, "atoms around the guest (x y z from it, Å)": "Si 1.55 0.00 1.44; Ti -2.28 0.00 0.53; Ti -0.14 2.22 -0.73; Ti -0.14 -2.22 -0.73; Si -1.00 0.00 -2.13; Ti 1.67 0.00 -1.92; Ti -0.06 2.03 1.85; Ti -0.06 -2.03 1.85; Ti 2.82 -1.76 0.51; Ti 2.82 1.76 0.51; Si -0.88 0.00 3.25"}, "path": {"about": "These hops can be repeated without end, with any steps between forms that differ by under 0.35 Å, which are taken to have no barrier and aren't listed. Energies here are r²SCAN's with the quicker settings, which can be 0.1 eV or more off, over form A, which is the lowest. A form with no energy wasn't fully relaxed in DFT, and its shape may be a learned potential's.", "forms": {"A": {"energy, eV": 0.0, "form": "The guest lies 2.26 Å from the nearest site, which is one of Ti.", "guest's nearest atoms' distances, Å": {"Ti": [2.37, 2.37, 2.37, 2.37, 2.37, 2.37]}}}, "hops": [{"from": "A", "to": "A", "in which": "the guest moves 2.56 Å", "top, eV": 3.11}]}, "notes_on_the_results": {"doubts": ["The barrier of a further direction rests on a hop that DFT checked only by single points, as no descent from a saddle confirmed it. No path was found without that hop."]}, "run_times": ["a perfect crystal, relaxed in r²SCAN in VASP, 4 runs (2 to 16 atoms): 74 to 978 s each on 32 vCPUs (AMD EPYC, Intel Xeon).", "a perfect crystal, relaxed in PBEsol in VASP, 3 runs (2 to 16 atoms): 35 to 605 s each on 32 vCPUs (AMD EPYC).", "a perfect crystal, relaxed in RPBE in VASP, 3 runs (2 to 16 atoms): 33 to 702 s each on 32 vCPUs (AMD EPYC, Intel Xeon).", "a perfect crystal, relaxed in r²SCAN+rVV10 in VASP, 3 runs (2 to 16 atoms): 77 to 1,237 s each on 32 vCPUs (AMD EPYC).", "a reference gas, relaxed in r²SCAN in VASP, with its vibrations, 3 runs (2 to 4 atoms): 186 to 377 s each on 16 vCPUs (AMD EPYC).", "a reference gas, relaxed in PBEsol in VASP, with its vibrations, 3 runs (2 to 4 atoms): 65 to 195 s each on 16 vCPUs (AMD EPYC, Intel Xeon).", "a reference gas, relaxed in RPBE in VASP, with its vibrations, 3 runs (2 to 4 atoms): 90 to 153 s each on 16 vCPUs (AMD EPYC).", "a reference gas, relaxed in r²SCAN+rVV10 in VASP, with its vibrations, 3 runs (2 to 4 atoms): 446 to 859 s each on 16 vCPUs (AMD EPYC).", "single points in r²SCAN and r²SCAN+rVV10 in VASP, with Bader charges by critic2, and r²SCAN's levels on the fine mesh, 6 runs (144 to 145 atoms): 4,247 to 13,578 s each on 32 vCPUs (AMD EPYC, Intel Xeon).", "a PBEsol single point in VASP, on the coarse mesh, 6 runs (144 to 145 atoms): 1,572 to 2,364 s each on 16 vCPUs (AMD EPYC, Intel Xeon).", "a RPBE single point in VASP, on the coarse mesh, 6 runs (144 to 145 atoms): 1,624 to 3,260 s each on 16 vCPUs (AMD EPYC, Intel Xeon).", "a search for forms and paths with the learned potential PET-OMat-S 1.0, which only proposes structures (145 atoms): 1,081 s on 8 vCPUs (AMD EPYC).", "a search for forms and paths with the learned potential PET-MAD-S 1.6, which only proposes structures (145 atoms): 2,526 s on 8 vCPUs (AMD EPYC).", "the choice of the next runs, with any further paths from the learned potential PET-OMat-S 1.0, 14 runs: 2 to 198 s each on 4 vCPUs (AMD EPYC, Intel Xeon).", "a r²SCAN single point in VASP, to screen a proposed structure, 48 runs (145 atoms): 997 to 2,712 s each on 16 vCPUs (AMD EPYC, Intel Xeon).", "a r²SCAN relaxation in VASP, with the guest's force constants (145 atoms): 3,853 s on 32 vCPUs (AMD EPYC).", "a r²SCAN search for a saddle in VASP, with the guest's force constants and a descent to its ends, 7 runs (145 atoms): 5,974 to 19,475 s each on 32 vCPUs (AMD EPYC, Intel Xeon).", "a r²SCAN search for a saddle in VASP, from an elastic band, with the guest's force constants and a descent to its ends, 2 runs (145 atoms): 9,532 to 32,598 s each on 32 vCPUs (AMD EPYC).", "PBEsol single points in VASP, with and without spin, 2 runs (145 atoms): 3,157 to 5,611 s each on 16 vCPUs (AMD EPYC, Intel Xeon)."]}